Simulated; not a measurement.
{"series": "Pairs of C on a site of As with a defect on a site of B in zinc-blende BAs, at the charge -2", "what_changes": "the partner", "about": "These values are gathered from the members' own records, and the series may have further members that aren't given here. A pair of members is compared in the methods that have both. The methods disagree on it if two put it in opposite orders, each by more than any stated margin, and it's otherwise too close to tell if one is within that margin. Signs are counted likewise. A percentage is null where the mean size is within the margin. Agreement between methods doesn't show that they're right.", "quantities": [{"quantity": "the relaxation volume with the Fermi level tied to the valence band's edge, in Å³", "methods_and_checks": ["Plane-wave PAW DFT, from supercells' stresses, with each method on its own lattice. Against measurements, and as a share of their mean size, HSE06 missed the volumes of 12 dopants in Si, Ge, GaAs and diamond by 20% on average, the pressure shifts of 16 levels in Si, Ge, GaAs and InP by 19%, and the traceless dipoles of 6 defects in Si and diamond by 26%, with every clear sign right. Most of those levels' shifts are largely the band's own. No other host was checked, and so no oxide or nitride."], "members": [{"member": "Be on a site of B", "note": "In the search this pair lay above its separated parts at every Fermi level, so it isn't bound, and would last only while they can't move.", "HSE06": -10.7, "DD-r²SCAN": -10.5, "r²SCAN": -10.7}, {"member": "a vacancy of B", "HSE06": -12.6, "DD-r²SCAN": -12.4, "r²SCAN": -12.6}], "agreement": {"margin": 0.7, "all methods": {"on_each_member's_sign": {"agree": 2, "disagree": 0}, "on_each_pair's_order": {"agree": 1, "disagree": 0}}, "DD-r²SCAN against HSE06": {"on_each_member's_sign": {"agree": 2, "disagree": 0}, "on_each_pair's_order": {"agree": 1, "disagree": 0}, "mean_difference": 0.2, "mean_absolute_difference_as_percent_of_the_mean_size": 1.7, "mean_absolute_difference_in_changes_between_members_as_percent_of_their_mean_size": 0.0}, "r²SCAN against HSE06": {"on_each_member's_sign": {"agree": 2, "disagree": 0}, "on_each_pair's_order": {"agree": 1, "disagree": 0}, "mean_difference": 0.0, "mean_absolute_difference_as_percent_of_the_mean_size": 0.0, "mean_absolute_difference_in_changes_between_members_as_percent_of_their_mean_size": 0.0}}}]}